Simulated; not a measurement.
{"material": "P4₂/mnm TiO₂(101) on P2₁2₁2₁ BaSiO₃(001)", "family": "junctions of semiconductors and insulators", "design": {"substrate": "BaSiO3", "film": "TiO2", "fit": 1}, "method": "One abrupt interface between two stoichiometric slabs in vacuum, at 0 K, with the film strained to the substrate. Indices are on the axes of each space group's standard setting. Each crystal was relaxed beforehand in r²SCAN+rVV10 in VASP. The learned potential PET-MAD ranked its faces and endings, and with D3 chose the arrangement, and but for magnetic metals and some other magnets set the film's thinning and inner displacements and each slab's far face, which DFT holds as they are. r²SCAN+rVV10 in our DFT code (PAW, 480 eV, dipole correction) relaxed up to 6 Å on each side of the interface, and the same atoms of each slab alone, for up to three pairs of endings. The values are those of the pair with the highest work of separation less the cost of its two cuts, which is the potential's less what the bare slabs gain in DFT. Band edges are those of the unstrained bulk crystals in HSE06, plus any spin–orbit shift from r²SCAN in VASP, lined up by the atoms' potentials in each slab's middle, and followed to the interface along any field there.", "check_against_measurements": {"summary": "The valence offsets were compared with published measurements on 103 pairs, whatever face was measured, and the conduction offsets on 40, many of them derived from measured gaps. They were 0.91 and 0.93 eV off (root mean square). Half of the valence offsets were within 0.38 eV, but 19 missed by over 1 eV, and the worst by 3.9 eV. Sorted afterwards, those with a face that is said to be made neutral by a partly filled plane, or with a warning of a field, did no better than predicting no change, and those with a gap of over 6 eV were about 1.2 eV off. The work and the dipole are unchecked. About a fifth of the library was added after this comparison: most of its magnets, ordered alloys and semimetals, every crystal of over 24 atoms, and those with Pr, Nd or a noble gas.", "properties": {"valence offset": {"bar": "missed, with a mean error in a change of 0.92 eV, against a bar of 0.35 and 1.76 for predicting no change", "least_change_taken_as_resolved": "0.95 eV"}, "conduction offset": {"bar": "missed, with a mean error in a change of 0.70 eV, against a bar of 0.35 and 1.42 for predicting no change", "least_change_taken_as_resolved": "0.95 eV"}}}, "warnings": ["Nothing tests how far the two crystals would react in time, or whether this interface could be grown. Other faces, endings or oxygen contents can give very different values."], "substrate": {"formula": "BaSiO3", "space_group": "P2_12_12_1", "lattice_lengths_A": [4.569, 5.577, 12.419], "face": "(001)", "cells_in_the_ending": 1, "outer_planes_before_relaxing": "O, Ba at 0.3 Å, SiO at 1.0 Å, O at 1.5 Å", "on_the_relaxed_bare_face": "each element's outermost atom lies at a depth of 0.0 Å for O, 0.3 Å for Ba and 1.1 Å for Si", "hse06_gap_eV": 6.46, "r2scan_rvv10_gap_without_spin_orbit_coupling_eV": 5.34, "spin_orbit_coupling_included": true, "bare_ionisation_energy_eV": 6.37, "bare_electron_affinity_eV": -0.09}, "film": {"formula": "TiO2", "space_group": "P4_2/mnm", "lattice_lengths_A": [4.587, 4.587, 2.957], "face": "(101)", "cells_in_the_ending": 1, "outer_planes_before_relaxing": "O₂, Ti₂ at 0.8 Å, O₂ at 1.5 Å, O₂ at 2.5 Å", "on_the_relaxed_bare_face": "each element's outermost atom lies at a depth of 0.0 Å for O and 0.8 Å for Ti", "note": "The lattice lengths are the unstrained crystal's, and the bare levels the strained film's.", "hse06_gap_eV": 3.37, "r2scan_rvv10_gap_without_spin_orbit_coupling_eV": 2.21, "spin_orbit_coupling_included": false, "bare_ionisation_energy_eV": 7.5, "bare_electron_affinity_eV": 4.12}, "fit": "1 cell of TiO₂(101) on 1 of BaSiO₃(001), with [010] along [100], in 25.5 Å² and 78 atoms; the film is strained by +2.2% and −0.4% in the plane and −0.3% along its normal", "values": {"valence_offset_eV": 1.59, "conduction_offset_eV": -1.49, "work_of_separation_J_per_m2": 1.21, "shortest_distance_across_A": 2.03, "interface_dipole_eV": 2.72, "alignment": "straddling (type I), with the lower conduction edge in TiO₂ and the higher valence edge in TiO₂"}, "standard_errors": {}, "definitions": {"valence_offset_eV": "The film's valence edge less the substrate's.", "conduction_offset_eV": "The film's conduction edge less the substrate's.", "work_of_separation_J_per_m2": "The energy to part the interface into two relaxed slabs, with the film still strained.", "shortest_distance_across_A": "The shortest distance between an atom of the substrate and one of the film.", "interface_dipole_eV": "How far joining raises the film's levels against the substrate's, from where a common vacuum level puts them."}, "search": ["the learned potential PET-MAD, with D3's dispersion, relaxed 32 placings, and has a work of separation of 1.27 J/m² for this one", "BaSiO₃ ends, before relaxing and in one cell of its face, in O, Ba at 0.3 Å, SiO at 1.0 Å, O at 1.5 Å", "TiO₂ ends, before relaxing and in one cell of its face, in O₂, Ti₂ at 0.8 Å, O₂ at 1.5 Å, O₂ at 2.5 Å"], "other_endings": [], "bonding": "shortest distance across 2.03 Å (Ti–O, the film's atom first); contacts within 1.17 times their covalent radii and 0.7 Å of both atoms' shortest: Ti–O 3.9 per nm² at 2.03 Å, O–Ba 7.8 per nm² at 2.50–2.65 Å", "structure": {"cell_A": [[4.569, 0.0, 0.0], [0.0, 5.577, 0.0], [0.0, 0.0, 50.4]], "symbols": "O Ba O Si O O Si O Ba O O Ba O Si O O Si O Ba O O Ba O Si O O Si O Ba O O O Ti Ti O O O O Ti Ti O O O O Ti Ti O O O O Ti Ti O O O O Ti Ti O O O O Ti Ti O O O O Ti Ti O O O O Ti Ti O O", "substrate_atoms": 30, "positions_from_the_learned_potential_A": [[3.47, 2.27, 6.84], [1.26, 3.79, 7.13], [3.47, 5.15, 7.63], [3.77, 1.13, 7.9], [0.84, 1.17, 8.28], [3.13, 1.52, 9.41], [1.5, 1.66, 9.73], [1.21, 3.23, 9.92], [3.54, 4.53, 10.58], [1.16, 0.66, 10.93], [3.41, 3.43, 12.97], [1.05, 1.76, 13.29], [3.4, 0.45, 13.88], [3.1, 4.47, 14.14], [1.48, 4.36, 14.51], [3.76, 4.01, 15.6], [0.81, 3.89, 15.97], [1.11, 2.34, 16.23], [3.34, 1.03, 16.82], [1.13, 4.94, 17.14], [3.47, 2.1, 19.29], [1.23, 3.69, 19.41], [3.44, 5.04, 19.86], [3.72, 0.95, 20.37], [0.74, 0.95, 20.87], [3.02, 1.21, 21.86], [1.46, 1.59, 22.23], [1.39, 3.19, 22.13], [3.77, 4.27, 22.71], [0.89, 0.91, 23.57], [1.39, 2.18, 43.56], [1.09, 4.97, 43.56], [0.34, 0.85, 42.76], [2.14, 3.63, 42.76], [3.31, 5.28, 42.11], [3.75, 2.49, 42.11], [1.44, 3.77, 41.1], [1.04, 0.98, 41.1], [4.56, 2.57, 40.42], [2.5, 5.36, 40.42], [3.32, 1.3, 39.62], [3.73, 4.09, 39.62], [1.48, 5.38, 38.67], [1.0, 2.59, 38.67], [0.1, 4.1, 37.9], [2.38, 1.31, 37.9], [3.3, 2.88, 37.14], [3.76, 0.09, 37.14], [1.47, 1.39, 36.18], [1.01, 4.18, 36.18], [0.1, 0.16, 35.42], [2.38, 2.95, 35.42], [3.3, 4.51, 34.66], [3.76, 1.72, 34.66], [1.47, 3.03, 33.7], [1.01, 0.24, 33.7], [0.1, 1.8, 32.94], [2.38, 4.59, 32.94], [3.3, 0.57, 32.18], [3.76, 3.36, 32.18], [1.47, 4.66, 31.22], [1.01, 1.88, 31.22], [0.1, 3.44, 30.46], [2.38, 0.65, 30.47], [3.26, 2.18, 29.7], [3.75, 4.99, 29.71], [1.44, 0.65, 28.75], [0.98, 3.45, 28.76], [0.05, 5.17, 27.96], [2.22, 2.21, 28.01], [3.27, 3.81, 27.36], [3.73, 1.04, 27.21], [1.41, 2.31, 26.25], [0.95, 5.05, 26.27], [4.53, 1.23, 25.34], [2.45, 4.01, 25.8], [3.27, 5.38, 24.89], [3.58, 2.65, 24.8]], "relaxed_positions_A": [[3.47, 2.27, 6.84], [1.26, 3.79, 7.13], [3.47, 5.15, 7.63], [3.77, 1.13, 7.9], [0.84, 1.17, 8.28], [3.13, 1.52, 9.41], [1.5, 1.66, 9.73], [1.21, 3.23, 9.92], [3.54, 4.53, 10.58], [1.16, 0.66, 10.93], [3.41, 3.43, 12.97], [1.05, 1.76, 13.29], [3.4, 0.45, 13.88], [3.1, 4.47, 14.14], [1.48, 4.36, 14.51], [3.76, 4.01, 15.6], [0.81, 3.89, 15.97], [1.11, 2.34, 16.23], [3.34, 1.03, 16.82], [1.13, 4.94, 17.14], [3.47, 2.1, 19.28], [1.23, 3.7, 19.42], [3.43, 5.04, 19.85], [3.72, 0.95, 20.36], [0.74, 0.95, 20.86], [3.02, 1.22, 21.85], [1.46, 1.59, 22.23], [1.38, 3.19, 22.14], [3.75, 4.28, 22.7], [0.9, 0.9, 23.57], [1.4, 2.17, 43.56], [1.1, 4.96, 43.56], [0.34, 0.84, 42.76], [2.15, 3.63, 42.76], [3.31, 5.27, 42.11], [3.75, 2.48, 42.11], [1.44, 3.76, 41.1], [1.05, 0.97, 41.1], [4.56, 2.56, 40.42], [2.5, 5.35, 40.42], [3.32, 1.29, 39.62], [3.74, 4.08, 39.62], [1.49, 5.37, 38.67], [1.01, 2.58, 38.67], [0.11, 4.09, 37.9], [2.39, 1.31, 37.9], [3.3, 2.87, 37.14], [3.76, 0.08, 37.14], [1.48, 1.38, 36.18], [1.02, 4.17, 36.18], [0.11, 0.15, 35.42], [2.39, 2.94, 35.42], [3.3, 4.5, 34.66], [3.76, 1.72, 34.66], [1.48, 3.02, 33.7], [1.02, 0.23, 33.7], [0.11, 1.79, 32.94], [2.39, 4.58, 32.94], [3.3, 0.57, 32.18], [3.76, 3.35, 32.18], [1.48, 4.65, 31.22], [1.02, 1.87, 31.22], [0.11, 3.43, 30.46], [2.39, 0.64, 30.47], [3.27, 2.18, 29.7], [3.76, 4.99, 29.71], [1.45, 0.66, 28.75], [0.98, 3.45, 28.75], [0.07, 5.15, 27.96], [2.25, 2.21, 28.01], [3.27, 3.81, 27.34], [3.73, 1.04, 27.22], [1.42, 2.31, 26.26], [0.96, 5.04, 26.27], [4.51, 1.21, 25.33], [2.44, 3.98, 25.79], [3.29, 5.38, 24.89], [3.58, 2.65, 24.78]], "largest_force_eV_per_A": 0.017}, "run_times": ["structure search with the learned potential PET-MAD and D3 (78 atoms): 168 s on 16 vCPUs (AMD EPYC).", "r²SCAN+rVV10 potentials and edges of a bulk crystal in our DFT code, 2 runs (6 to 20 atoms): 4 to 14 s each on 16 vCPUs (AMD EPYC).", "HSE06 band edges of a bulk crystal in our DFT code, 2 runs (6 to 20 atoms): 6 to 12 s each on 16 vCPUs (AMD EPYC).", "r²SCAN+rVV10 relaxation of a slab in our DFT code, 3 runs (30 to 78 atoms): 37 to 70 s each on 16 vCPUs (AMD EPYC).", "r²SCAN+rVV10 single point of a slab in our DFT code, 3 runs (30 to 78 atoms): 16 to 77 s each on 16 vCPUs (AMD EPYC)."]}